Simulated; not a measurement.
{"series": "Local modes of Ag_Cd–P_Te in zinc-blende CdTe, by charge", "what_changes": "the charge", "about": "These values are gathered from the members' own records, and the series may have further members that aren't given here. A pair of members is compared in the methods that have both. The methods disagree on it if two put it in opposite orders, each by more than any stated margin, and it's otherwise too close to tell if one is within that margin. Signs are counted likewise. A percentage is null where the mean size is within the margin. Agreement between methods doesn't show that they're right.", "quantities": [{"quantity": "the harmonic wavenumber of the highest local vibrational mode of the defect's light atoms and their neighbours, in cm⁻¹", "methods_and_checks": ["Plane-wave PAW DFT in VASP, by finite displacements, in cells of 64 to 224 sites. Each method relaxes the defect itself, on one fixed lattice. A mode counts as local only outside the host's phonon bands, so a defect with none may still vibrate faster than one whose mode lies in a gap between them. Another method's value is for the mode that is highest in r²SCAN, though it may not be that method's own highest. It's r²SCAN's value times their ratio, which may be from a smaller cell or fewer k-points. A small v is a vacancy. For modes of heavier atoms, r²SCAN passed a check against 45 measured lines in semiconductors, with none in an oxide. It found no mode for one. Its harmonic values of the rest were 2.0% off on average and 9% at worst, and its changes between defects in one host were 8% off, with the right sign in 269 of the 270 that were over 3%. HSE06 was about 2% off, and PBEsol and RPBE 3 to 4% too low."], "members": [{"member": "-1", "note": "In r²SCAN it lies 77% above the host's phonon bands. The light atom with the largest share is P (87%), which is nearest to Ag at 2.52 Å and Cd at 2.52 Å. A small gap between its levels may soften it.", "r²SCAN": 280.0, "HSE06": 275.0, "PBEsol": 273.0, "RPBE": 282.0}, {"member": "+2", "note": "In r²SCAN it lies 103% above the host's phonon bands. The light atom with the largest share is P (76%), which is nearest to Ag at 2.33 Å and Te at 2.58 Å. Its form may be metastable in r²SCAN.", "r²SCAN": 322.0, "HSE06": 322.0, "PBEsol": 327.0}], "agreement": {"margin": 10.0, "all methods": {"on_each_member's_sign": {"agree": 2, "disagree": 0}, "on_each_pair's_order": {"agree": 1, "disagree": 0}}, "HSE06 against r²SCAN": {"on_each_member's_sign": {"agree": 2, "disagree": 0}, "on_each_pair's_order": {"agree": 1, "disagree": 0}, "mean_difference": -2.5, "mean_absolute_difference_as_percent_of_the_mean_size": 0.8, "mean_absolute_difference_in_changes_between_members_as_percent_of_their_mean_size": 11.9}, "PBEsol against r²SCAN": {"on_each_member's_sign": {"agree": 2, "disagree": 0}, "on_each_pair's_order": {"agree": 1, "disagree": 0}, "mean_difference": -1.0, "mean_absolute_difference_as_percent_of_the_mean_size": 2.0, "mean_absolute_difference_in_changes_between_members_as_percent_of_their_mean_size": 28.6}}}]}